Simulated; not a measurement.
{"series": "The 180° wall on (010), with the tetragonal pattern kept and the polar layers in register, moving so that each oxygen stays within its own tetrahedron of cations, in ZrO₂, on its own relaxed lattice, with a defect at (0.25, 0.75, 0.25) of the non-polar parent's cell, in a supercell of 264 sites", "what_changes": "the defect", "about": "These values are gathered from the members' own records, and the series may have further members that aren't given here. A pair of members is compared in the methods that have both. The methods disagree on it if two put it in opposite orders, each by more than any stated margin, and it's otherwise too close to tell if one is within that margin. Signs are counted likewise. A percentage is null where the mean size is within the margin. Agreement between methods doesn't show that they're right.", "quantities": [{"quantity": "the defect's binding energy to the wall, in eV", "methods_and_checks": ["Plane-wave PAW DFT at 0 K in the DFT code. The structures are r²SCAN+rVV10's, and the other methods are single points on those, scaled to their own lattices. No measured binding energy was found. In cells of 1.5 to 2.25 times the area, those of 54 cases in wurtzites changed on average by 7% of their mean size (one more took another form), three in PbTiO₃ by 27% and nine in HfO₂ by 23%."], "members": [{"member": "N in place of O, with a charge of −1", "note": "At 2 of its places the flat wall was no minimum, and all or part of it moved with no barrier.", "r²SCAN+rVV10": 0.362, "r²SCAN": 0.354, "PBEsol": 0.381, "LDA": 0.413, "HSE06": 0.391}, {"member": "a proton bound to O, with a charge of +1", "note": "In 1 of the 7 states, which are marked below, the proton has left the named anion. Their energies include that hop, so no binding, barrier or difference between the domains is given that would rest on them. From 1 of its places all or part of the flat wall leant or moved, as it relaxed or in the search for lower forms.", "r²SCAN+rVV10": -0.009, "r²SCAN": -0.009, "PBEsol": -0.008, "LDA": -0.009, "HSE06": -0.009}, {"member": "a vacancy of O, neutral", "r²SCAN+rVV10": 0.18, "r²SCAN": 0.185, "PBEsol": 0.117, "LDA": 0.085, "HSE06": 0.19}], "agreement": {"margin": 0.02, "all methods": {"on_each_member's_sign": {"agree": 2, "disagree": 0, "too_close_to_tell": 1}, "on_each_pair's_order": {"agree": 3, "disagree": 0}}, "r²SCAN against r²SCAN+rVV10": {"on_each_member's_sign": {"agree": 2, "disagree": 0, "too_close_to_tell": 1}, "on_each_pair's_order": {"agree": 3, "disagree": 0}, "mean_difference": -0.001, "mean_absolute_difference_as_percent_of_the_mean_size": 2.4, "mean_absolute_difference_in_changes_between_members_as_percent_of_their_mean_size": 3.5}, "PBEsol against r²SCAN+rVV10": {"on_each_member's_sign": {"agree": 2, "disagree": 0, "too_close_to_tell": 1}, "on_each_pair's_order": {"agree": 3, "disagree": 0}, "mean_difference": -0.0143, "mean_absolute_difference_as_percent_of_the_mean_size": 15.1, "mean_absolute_difference_in_changes_between_members_as_percent_of_their_mean_size": 22.1}, "LDA against r²SCAN+rVV10": {"on_each_member's_sign": {"agree": 2, "disagree": 0, "too_close_to_tell": 1}, "on_each_pair's_order": {"agree": 3, "disagree": 0}, "mean_difference": -0.0147, "mean_absolute_difference_as_percent_of_the_mean_size": 26.5, "mean_absolute_difference_in_changes_between_members_as_percent_of_their_mean_size": 39.4}, "HSE06 against r²SCAN+rVV10": {"on_each_member's_sign": {"agree": 2, "disagree": 0, "too_close_to_tell": 1}, "on_each_pair's_order": {"agree": 3, "disagree": 0}, "mean_difference": 0.013, "mean_absolute_difference_as_percent_of_the_mean_size": 7.1, "mean_absolute_difference_in_changes_between_members_as_percent_of_their_mean_size": 7.8}}}, {"quantity": "the highest climb to pass the defect, in the harder direction, less the clean wall's barrier, in eV", "methods_and_checks": ["Plane-wave PAW DFT at 0 K in the DFT code. The structures are r²SCAN+rVV10's, and the other methods are single points on those, scaled to their own lattices. These barriers are for a periodic cell, and none has been checked against a measurement. In AlN eight defects' effects on one changed by 100% of their mean size, on average, in a cell of twice the area."], "members": [{"member": "N in place of O, with a charge of −1", "note": "At 2 of its places the flat wall was no minimum, and all or part of it moved with no barrier. Switching carries the defect along, and a wall that leaves it behind wasn't calculated. The LDA's value may leave out a well halfway through the step.", "r²SCAN+rVV10": 0.372, "r²SCAN": 0.364, "PBEsol": 0.394, "LDA": 0.419, "HSE06": 0.403}, {"member": "a vacancy of O, neutral", "note": "Switching carries the defect along, and a wall that leaves it behind wasn't calculated. The LDA's value may leave out a well halfway through the step.", "r²SCAN+rVV10": 0.18, "r²SCAN": 0.186, "PBEsol": 0.118, "LDA": 0.088, "HSE06": 0.191}], "agreement": {"margin": 0.02, "all methods": {"on_each_member's_sign": {"agree": 2, "disagree": 0}, "on_each_pair's_order": {"agree": 1, "disagree": 0}}, "r²SCAN against r²SCAN+rVV10": {"on_each_member's_sign": {"agree": 2, "disagree": 0}, "on_each_pair's_order": {"agree": 1, "disagree": 0}, "mean_difference": -0.001, "mean_absolute_difference_as_percent_of_the_mean_size": 2.5, "mean_absolute_difference_in_changes_between_members_as_percent_of_their_mean_size": 7.3}, "PBEsol against r²SCAN+rVV10": {"on_each_member's_sign": {"agree": 2, "disagree": 0}, "on_each_pair's_order": {"agree": 1, "disagree": 0}, "mean_difference": -0.02, "mean_absolute_difference_as_percent_of_the_mean_size": 15.2, "mean_absolute_difference_in_changes_between_members_as_percent_of_their_mean_size": 43.8}, "LDA against r²SCAN+rVV10": {"on_each_member's_sign": {"agree": 2, "disagree": 0}, "on_each_pair's_order": {"agree": 1, "disagree": 0}, "mean_difference": -0.0225, "mean_absolute_difference_as_percent_of_the_mean_size": 25.2, "mean_absolute_difference_in_changes_between_members_as_percent_of_their_mean_size": 72.4}, "HSE06 against r²SCAN+rVV10": {"on_each_member's_sign": {"agree": 2, "disagree": 0}, "on_each_pair's_order": {"agree": 1, "disagree": 0}, "mean_difference": 0.021, "mean_absolute_difference_as_percent_of_the_mean_size": 7.6, "mean_absolute_difference_in_changes_between_members_as_percent_of_their_mean_size": 10.4}}}]}